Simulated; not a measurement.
{"formula": "Y3Ni2Si4", "space_group": "C2/m", "property": "orbital make-up of the electronic states", "method": {"name": "r²SCAN, with Löwdin's projections of the states", "program": "our DFT code", "known_error": "In our tests on 61 crystals, our DFT code and VASP agreed within 0.05 eV on a centre and 1 point on a share nine times in ten, but another choice of orbitals often changes a share by 10 to 60% of itself, and typically moves a centre by 0.1 eV, or by 0.3 for an early metal's d and 0.7 for a metal's p."}, "notes": ["Our DFT code projects the states on free atoms' orbitals, made orthogonal by Löwdin's method, and our own script averages over energy, so counts and shares are approximate.", "A shell's centre is the mean energy of the middle 80% of its filled states, over all its element's atoms, and its marks are the means around their 10% and 90% points. Its count includes its share of the bonds, so a formally empty shell has one too.", "Energies are from the Fermi level, and states are counted down to −12 eV, or −17 for Y 4d and Si 3p. A shell may have gaps between its marks, so its centre is a mean and needn't be a level. Weight in a distant band can pull a mark far out, and the centre too.", "Densities of states are of both spins, and are converged to about 5%, except beside narrow peaks and in dips. Those at the Fermi level are averaged over about 0.1 eV, so beside a steep edge they take in its tail.", "The rest of the states lies in shells that aren't named, such as most elements' outer s, or in no orbital, as between the atoms. Most metals' empty p shells aren't projected on, so their neighbours' counts and shares take in part of that weight.", "The d shell of Y is wide enough to take in part of the neighbours' states, so its weight in the filled states and at the Fermi level can be too high."], "caution": "The crystal's structure or ground state is in some doubt; see the notes after the results.", "values": {"filled_shells": {"Y 4d": {"electrons_per_atom": 2.1, "centre_eV": -2.47, "lower_mark_eV": -7.4, "upper_mark_eV": -0.3}, "Ni 3d": {"electrons_per_atom": 8.9, "centre_eV": -2.06, "lower_mark_eV": -3.3, "upper_mark_eV": -0.9}, "Si 3p": {"electrons_per_atom": 3.1, "centre_eV": -3.06, "lower_mark_eV": -6.3, "upper_mark_eV": -0.8}}, "states_at_the_fermi_level_per_eV_per_atom": 0.43, "mean_states_per_eV_per_atom_in_ranges_from_the_fermi_level": {"−1.5 to 0 eV": 0.74, "−0.3 to 0 eV": 0.52, "0 to 0.3 eV": 0.46, "0 to 1.5 eV": 0.36}, "shares_at_the_fermi_level_percent": {"Y 4d": 43, "Si 3p": 24, "Ni 3d": 23, "the rest": 10}, "states_at_the_fermi_level_per_eV_per_atom_of_its_element": {"Y 4d": 0.56, "Ni 3d": 0.44, "Si 3p": 0.24}}, "structure": {"cell": {"a": 10.671, "b": 3.945, "c": 7.981, "beta": 99.78}, "sites": [["Y", "2a", 0, 0, 0], ["Y", "4i", 0.3364, 0, 0.3388], ["Ni", "4i", 0.3917, 0, 0.7213], ["Si", "4i", 0.0573, 0, 0.3822], ["Si", "4i", 0.2814, 0, 0.9318]], "relaxed_in": "r²SCAN", "starting_structure": "a guess, made by putting other elements into another crystal's structure, and relaxing or resizing it with learned potentials"}, "ground_state": {"method": "r²SCAN", "program": "our DFT code", "energy_above_hull_meV_per_atom": 6, "magnetic_order": "none"}, "notes_on_the_results": {"notes": ["Within 1.5 eV of the Fermi level the density of states, per eV and atom and averaged over about 0.1 eV, is highest (1.10) at the lower end of that range. Within 1.5 eV of the Fermi level it is lowest (0.17) at the upper end of that range.", "The remaining notes are on the crystal's structure and ground state.", "Learned potentials relaxed some other structures of this formula and put them higher, and DFT didn't calculate them, so one may still be lower."]}, "run_times": {"this_property": ["Our DFT code, r²SCAN single point with density of states (9 atoms, 500 k-points, 2,916-point k-mesh for the density of states): 43 s on 16 vCPUs (AMD EPYC)."]}}